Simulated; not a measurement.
{"formula": "Rb2Se", "space_group": "Pnma", "property": "band gap", "method": {"name": "HSE06, without phonons or spin–orbit coupling, but for the values that name the coupling", "program": "dft", "known_error": "In our tests on 150 semiconductors to which it gave 1 to 4 eV, HSE06 missed the measured gap by 0.3 eV on average, and was up to about 1 eV too narrow in ionic ones."}, "notes": ["In our tests on 16 gaps under 4 eV, HSE06 with the coupling was 0.2 eV narrower than measured on average, and it can be 1 eV narrower in an ionic crystal."], "values": {"band_gap_eV": 2.74, "gap_type": "direct", "valence_top_at": "Γ", "conduction_bottom_at": "Γ", "least_direct_gap_eV": 2.74, "band_gap_with_spin_orbit_eV": 2.69}, "structure": {"cell": {"a": 8.404, "b": 5.233, "c": 10.293}, "sites": [["Rb", "4c", 0.0272, 0.25, 0.1772], ["Rb", "4c", 0.1515, 0.25, 0.5734], ["Se", "4c", 0.2474, 0.25, 0.8876]], "relaxed_in": "r²SCAN+rVV10", "starting_structure": "a guess, made by putting other elements into another crystal's structure, and relaxing or resizing it with learned potentials"}, "ground_state": {"method": "r²SCAN+rVV10", "program": "dft", "energy_above_hull_meV_per_atom": 0, "band_gap_eV": 2.31, "magnetic_order": "none"}, "notes_on_the_results": {"notes": ["The gap with spin–orbit coupling is HSE06's, less the 0.05 eV that the coupling takes from the gap in r²SCAN on this structure."]}, "run_times": {"this_property": ["HSE06 single point with band energies (12 atoms, 45 k-points, bands at 7 k-points): 56 s on 16 vCPUs (Intel Xeon).", "r²SCAN single point, 2 runs (12 atoms): 12 s (24 k-points) and 34 s (90 k-points) on 4 vCPUs (Intel Xeon).", "r²SCAN single point with band energies (12 atoms, 24 k-points, bands at 57 k-points): 15 s on 16 vCPUs (Intel Xeon).", "r²SCAN single point with band energies (12 atoms, 24 k-points, bands at 4 k-points): 19 s on 4 vCPUs (Intel Xeon).", "r²SCAN+SOC single point with band energies (12 atoms, 24 k-points, with a search for the band edges over many further k-points): 31 s on 16 vCPUs (Intel Xeon).", "Together these used 32 vCPU-minutes.", "Of these, the runs added for a study of the band edges with spin–orbit coupling (methods run: r²SCAN, r²SCAN+SOC) used 17 vCPU-minutes.", "A calculation may also rest on runs that weren't added for it."]}}